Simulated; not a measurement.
{"formula": "La8Sn5As", "space_group": "I-4", "property": "magnetic ground state among collinear orders", "method": {"name": "r²SCAN", "program": "dft", "known_error": "On metals with no moment on V to Ni or in an f shell in our tests, it told rightly whether a magnet has a net moment or is an antiferromagnet in 4 of 7, gave moments to 7 of 18 that have no magnetic order, and made weak magnets' moments several times too large. Its competing phases and elements may have used any of our builds. Put on one zero, their energies agreed within 0.13 meV per atom in nine of ten, but about one magnetic run in fifty ended in another state."}, "notes": ["The values leave out spin–orbit coupling."], "values": {"magnetic_order": "none", "kind_of_order_is_decided_in_this_method": true, "net_moment_μB_per_formula_unit": 0.0}, "structure": {"cell": {"a": 9.729, "c": 9.782}, "sites": [["La", "8g", 0.0702, 0.3207, 0.9449], ["La", "8g", 0.0687, 0.1907, 0.3028], ["Sn", "2a", 0, 0, 0], ["Sn", "8g", 0.1237, 0.2488, 0.6253], ["As", "2c", 0, 0.5, 0.25]], "relaxed_in": "r²SCAN", "starting_structure": "a guess, made by putting other elements into a known structure and scaling its cell"}, "ground_state": {"method": "r²SCAN", "program": "dft", "energy_above_hull_meV_per_atom": 25}, "notes_on_the_results": {"notes": ["No lower state came from starting with parallel spins."]}}